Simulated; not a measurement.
{"property": "segregation of a dopant, solute or vacancy to a planar fault", "host": "GaN", "host_structure": "wurtzite", "fault": "I2 stacking fault on (0 0 0 1)", "guest": "Y on a site of Ga, neutral", "series": ["Guests on sites of Ga at the I2 stacking fault on (0 0 0 1) in wurtzite GaN"], "definition": "A segregation energy is that of the cell with the guest at a site, less that with it at the reference, 12.6 Å from the fault's middle. A negative one means that the fault binds the guest. The record is for this charge alone, which needn't be the stable one.", "method": "r²SCAN, with plane waves and PAW, in a fixed periodic cell of 240 sites, in which the faults lie 26 Å apart and the guest 11.0 Å from its images. The learned potential PET-MAD, which knows no charge, relaxed 24 starts, with the guest or its neighbours pushed off each site. r²SCAN relaxed every atom, from each ideal site, shaken and without symmetry. The plane waves faded out smoothly about a cutoff of 510 eV, with Gaussian smearing of 0.01 eV, and energies are taken to zero width. The k-mesh was 2×2×1, shifted off Γ. The DFT code's search for lower electronic states ran on each final structure, and included magnetic ones. HSE06 and PBEsol repeated the main sites as single points on r²SCAN's structures, at 480 and 480 eV. The structures were scaled by 1.000 for PBEsol, which brings the pure host to that functional's own volume. There is no spin–orbit coupling, and no vibration or temperature. Neighbours are listed out to 2.37 Å, or to 1.22 times the nearest one's distance if that is more.", "known_errors": "No segregation energy has been checked against a measurement. Wider or longer cells moved ten guests' energies by 0.003 eV (3%) on average, and at most by 0.019. A search with about three times the starts, and harder shakes, changed one of 32 cases drawn at random by over 0.01 eV: an interstitial H, by 0.08. None of those guests had a lone pair.", "segregation_energy_on_the_site_nearest_the_fault's_middle_eV": {"r2SCAN": 0.161, "HSE06": 0.148, "PBEsol": 0.153}, "agreement": "The methods agree on the sign. They span 0.013, or 8% of their mean size.", "lowest_site_near_the_fault": {"height_ang": -4.87, "segregation_energy_eV": {"r2SCAN": 0.012, "HSE06": 0.013, "PBEsol": 0.012}}, "sites": [{"height_ang": 0.32, "segregation_energy_eV": {"r2SCAN": 0.161, "HSE06": 0.148, "PBEsol": 0.153}, "r2SCAN": {"without_the_guest": {"stacking": "cubic", "neighbours_ang": "3 N at 1.947, 1 N at 1.954", "bader_charge_e": 1.66}, "neighbours_ang": "3 N at 2.175, 1 N at 2.190", "move_off_the_site_ang": 0.0, "bader_charge_e": 1.98, "gap_on_a_mesh_that_misses_the_band_edges_eV": 3.01}}, {"height_ang": -2.28, "segregation_energy_eV": {"r2SCAN": 0.016, "HSE06": 0.012, "PBEsol": 0.021}, "r2SCAN": {"without_the_guest": {"stacking": "cubic", "neighbours_ang": "3 N at 1.946, 1 N at 1.954", "bader_charge_e": 1.66}, "neighbours_ang": "3 N at 2.178, 1 N at 2.206", "move_off_the_site_ang": 0.06, "bader_charge_e": 1.99, "gap_on_a_mesh_that_misses_the_band_edges_eV": 3.01}}, {"height_ang": 2.92, "segregation_energy_eV": {"r2SCAN": 0.16}, "r2SCAN": {"without_the_guest": {"stacking": "hexagonal", "neighbours_ang": "3 N at 1.947, 1 N at 1.952", "bader_charge_e": 1.66}, "neighbours_ang": "3 N at 2.176, 1 N at 2.184", "move_off_the_site_ang": 0.0, "bader_charge_e": 1.99, "gap_on_a_mesh_that_misses_the_band_edges_eV": 3.01}}, {"height_ang": -4.87, "segregation_energy_eV": {"r2SCAN": 0.012, "HSE06": 0.013, "PBEsol": 0.012}, "r2SCAN": {"without_the_guest": {"stacking": "hexagonal", "neighbours_ang": "3 N at 1.947, 1 N at 1.952", "bader_charge_e": 1.67}, "neighbours_ang": "3 N at 2.178, 1 N at 2.200", "move_off_the_site_ang": 0.06, "bader_charge_e": 2.0, "gap_on_a_mesh_that_misses_the_band_edges_eV": 3.01}}, {"height_ang": 10.69, "segregation_energy_eV": {"r2SCAN": 0.0}, "r2SCAN": {"without_the_guest": {"stacking": "hexagonal", "neighbours_ang": "3 N at 1.946, 1 N at 1.952", "bader_charge_e": 1.67}, "neighbours_ang": "3 N at 2.178, 1 N at 2.200", "move_off_the_site_ang": 0.06, "bader_charge_e": 2.0, "gap_on_a_mesh_that_misses_the_band_edges_eV": 3.02}}, {"height_ang": -12.64, "role": "the reference", "stands_at_eV": 0.0, "r2SCAN": {"without_the_guest": {"stacking": "hexagonal", "neighbours_ang": "3 N at 1.946, 1 N at 1.952", "bader_charge_e": 1.67}, "neighbours_ang": "3 N at 2.178, 1 N at 2.200", "move_off_the_site_ang": 0.06, "bader_charge_e": 2.0, "gap_on_a_mesh_that_misses_the_band_edges_eV": 3.02}}], "change_in_the_fault's_energy_for_each_percent_of_those_sites_mJ_per_m2": {"about": "It's an estimate for dilute guests spread at random, with no segregation. One part sums the energies on the 4 atomic planes of Ga nearest the fault, and is uncertain by about 0.4, from the reference alone. The other is from the fault's own stress, as each per cent changes the lattice by +0.168%, taken as alike along all axes.", "r2SCAN": 7.0, "its_parts": {"from_the_sites": 6.4, "from_the_lattice": 0.7}}, "relaxation_volume_at_the_reference_from_the_cell's_pressure_r2SCAN_ang3": 11.5, "clean_fault_r2SCAN": {"energy_mJ_per_m2": 52.3, "expansion_along_the_normal_ang": 0.009, "volume_for_each_site_ang3": 11.38}, "perfect_crystal_r2SCAN": {"space_group": "P6_3mc (186)", "unstrained_cell_to_which_the_indices_refer": {"a_ang": 3.184, "b_ang": 3.184, "c_ang": 5.184, "alpha": 90.0, "beta": 90.0, "gamma": 120.0}, "bulk_modulus_at_fixed_shape_and_sites_GPa": 197, "unstrained_gap_eV": 2.37}, "structures_r2SCAN": {"about": "The atoms are those nearest the guest, in Å from it, with z along the fault's normal.", "cell_ang": [[9.551, -5.514, 0.0], [0.0, 11.029, 0.0], [-1.592, -0.919, 25.93]], "at_a_height_of_0.32_ang": ["Y 0.000 0.000 0.000", "N -1.775 -1.025 -0.728", "N 0.000 2.050 -0.728", "N 1.775 -1.025 -0.728", "N 0.000 0.000 2.190", "Ga -1.635 -2.800 -0.015", "Ga -3.242 -0.016 -0.015", "Ga -1.608 2.816 -0.015", "Ga 1.608 2.816 -0.015", "Ga 3.243 -0.016 -0.015", "Ga 1.635 -2.800 -0.015", "Ga 1.616 0.933 2.658", "Ga 0.000 -1.866 2.658", "Ga -1.615 0.933 2.658", "Ga -1.635 -0.944 -2.651", "Ga 0.000 1.888 -2.651", "Ga 1.635 -0.944 -2.651"], "at_the_reference": ["Y 0.000 0.000 0.000", "N -1.796 -1.037 -0.664", "N 1.796 -1.037 -0.664", "N 0.000 2.074 -0.664", "N 0.000 0.000 2.200", "N 0.000 0.000 -3.114", "Ga -1.647 -0.951 -2.578", "Ga 1.647 -0.951 -2.578", "Ga 0.000 1.902 -2.578", "Ga 1.607 2.822 0.052", "Ga 3.248 -0.019 0.052", "Ga -1.641 -2.803 0.052", "Ga 1.641 -2.803 0.052", "Ga -3.248 -0.019 0.052", "Ga -1.607 2.822 0.052", "Ga -1.610 -0.930 2.703", "Ga 1.610 -0.930 2.703", "Ga 0.000 1.859 2.703"]}, "run_times": ["r²SCAN relaxation of the perfect crystal, in the DFT code (4 atoms): 12 s on 8 vCPUs (AMD EPYC).", "r²SCAN relaxation of a fault, with single points of it and of the perfect crystal, in the DFT code (20 atoms): 42 s on 16 vCPUs (AMD EPYC).", "a search of a guest's sites and forms on the learned potential PET-MAD (240 atoms): 141 s on 16 vCPUs (AMD EPYC).", "r²SCAN runs of the wide cell without a guest, in the DFT code, 2 runs (240 atoms): 54 to 125 s each on 16 vCPUs (AMD EPYC, Intel Xeon).", "r²SCAN relaxation and single point of a guest at one site, in the DFT code, 6 runs (240 atoms): 547 to 858 s each on 16 vCPUs (AMD EPYC, Intel Xeon).", "HSE06 single points on r²SCAN's structures, in the DFT code (240 atoms): 5,070 s on 32 vCPUs (AMD EPYC 9755).", "PBEsol search for the perfect crystal's volume, in the DFT code (4 atoms): 4 s on 8 vCPUs (AMD EPYC).", "PBEsol single points on r²SCAN's structures, in the DFT code, 4 runs (240 atoms): 145 to 358 s each on 16 vCPUs (AMD EPYC, Intel Xeon)."]}